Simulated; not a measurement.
{"formula": "Fr2LiSbCl6", "space_group": "Fm-3m", "property": "band gap", "method": {"name": "HSE06, without phonons or spin–orbit coupling, but for the values that name the coupling", "program": "dft", "known_error": "In our tests on 31 oxides and halides of Zn, Cd, Ga, In, Ge, Sn or Sb, HSE06's gap was nearly always narrower than the measured one, by 0.55 eV on average."}, "notes": ["The change that spin–orbit coupling makes to the gap is from HSE06 made self-consistent with it.", "The remaining notes are on the crystal's structure and ground state.", "Nearly all the compounds of Fr from which the hull is built are copies of like elements' compounds, so a missing competing phase is likelier than usual."], "structure": {"cell": {"a": 10.491}, "sites": [["Fr", "8c", 0.25, 0.25, 0.25], ["Li", "4a", 0, 0, 0], ["Sb", "4b", 0.5, 0.5, 0.5], ["Cl", "24e", 0.2471, 0, 0]], "relaxed_in": "r²SCAN+rVV10", "starting_structure": "a guess, made by putting other elements into another crystal's structure, with its cell estimated from like compounds, by learned potentials and a fit to DFT's volumes"}, "values": {"band_gap_eV": 3.75, "gap_type": "indirect", "valence_top_at": "X", "conduction_bottom_at": "L", "least_direct_gap_eV": 4.14, "least_direct_gap_at": "L", "band_gap_with_spin_orbit_eV": 3.55, "least_direct_gap_with_spin_orbit_eV": 4.05}, "ground_state": {"method": "r²SCAN+rVV10", "program": "dft", "energy_above_hull_meV_per_atom": 1, "band_gap_eV": 3.23, "band_gap_with_spin_orbit_eV": 3.03, "magnetic_order": "none"}, "run_times": {"this_property": ["HSE06 single point with band energies, 2 runs (10 atoms, 16 k-points): 6 s (bands at 2 k-points) and 12 s (bands at 1 k-point) on 16 vCPUs.", "HSE06+SOC single point with band energies (10 atoms, 16 k-points, bands at 1 k-point): 3.0 min on 32 vCPUs (Intel Xeon).", "Together these used 1.7 vCPU-hours."]}}